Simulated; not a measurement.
{"formula": "Lu2Pd2O7", "space_group": "Fd-3m", "property": "effective masses", "method": {"name": "r²SCAN without spin–orbit coupling or phonons, as the bare bands' conductivity masses, averaged over each edge's carriers at 300 K", "program": "The DFT code and BoltzTraP2 26.3.1", "known_error": "We have no test on the edges of a gap that may lie between d levels, whose masses depend strongly on the functional."}, "notes": ["The distance to the next band is the least at one k-point, among the states within 0.1 eV of the edge.", "r²SCAN puts lutetium's filled 4f level too high, so it may form the valence top here or mix into it, where a real crystal's doesn't.", "The remaining notes are on the crystal's structure and ground state.", "In our tests on compounds of Rh, Ir, Pd, Pt or Au with oxygen or a halogen, the gap in r²SCAN was typically 30 to 50% narrower than HSE06's, which may itself be too wide."], "caution": "Some of these results are doubtful; see the notes after them.", "values": {"electron_mass_mₑ": 1.1, "electron_density_of_states_mass_mₑ": 1.8, "effective_density_of_conduction_states_at_300_K_per_cm3": 6e+19, "conduction_bottom_at": "Γ", "distance_to_the_next_conduction_band_eV": 0.0, "hole_mass_mₑ": 1.9, "hole_density_of_states_mass_mₑ": 5.7, "effective_density_of_valence_states_at_300_K_per_cm3": 3.4e+20, "valence_top_at": "X", "distance_to_the_next_valence_band_eV": 0.0}, "structure": {"origin_choice": 2, "cell": {"a": 10.034}, "sites": [["Lu", "16c", 0, 0, 0], ["Pd", "16d", 0.5, 0.5, 0.5], ["O", "8a", 0.125, 0.125, 0.125], ["O", "48f", 0.409, 0.125, 0.125]], "relaxed_in": "r²SCAN", "starting_structure": "a guess, made by putting other elements into another crystal's structure, and relaxing or resizing it with learned potentials"}, "ground_state": {"method": "r²SCAN", "program": "dft", "energy_above_hull_meV_per_atom": 0, "magnetic_order": "none"}, "notes_on_the_results": {"notes": ["Two bands meet at the conduction bottom, to within 5 meV.", "Two bands meet at the valence top, to within 5 meV.", "The gap of these bands, 1.45 eV, is well under HSE06's with spin–orbit coupling, 2.79, so their edges may be other states than the real ones, or have other shapes."]}, "run_times": {"this_property": ["r²SCAN single point with band energies, 2 runs (22 atoms, 4×4×4 k-mesh): 15 s (bands at 11 k-points) and 29 s (bands at 16 k-points) on 4 vCPUs (Intel Xeon).", "r²SCAN single point with band energies, 4 runs (22 atoms, 4×4×4 k-mesh): from 14 s (bands at 93 k-points) to 30 s (bands at 320 k-points) on 16 vCPUs, summing to 92 s.", "BoltzTraP2, band interpolation and Boltzmann transport (22 atoms, 7 bands, 176 irreducible k-points): 7 s on 4 vCPUs (AMD EPYC).", "Together these used 28 vCPU-minutes."]}}